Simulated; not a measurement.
{"series": "added HX (5.7 per nm², or 3/2 for each (1×1) cell of the unreconstructed face), on hydroxylated monoclinic HfO₂(001), with 7.6 bridging OH per nm²", "what_changes": "the halogen X", "about": "These values are gathered from the members' own records, and the series may have further members that aren't given here. A pair of members is compared in the methods that have both. The methods disagree on it if two put it in opposite orders, each by more than any stated margin, and it's otherwise too close to tell if one is within that margin. Signs are counted likewise. A percentage is null where the mean size is within the margin. Agreement between methods doesn't show that they're right.", "quantities": [{"quantity": "the mean energy of HX(g) → HX(surface, split or whole), in eV", "methods_and_checks": ["r²SCAN+rVV10, on the lowest structures that a search on learned potentials and DFT's relaxations found. A mean or a change counts from the starting surface. RPBE, rev-vdW-DF2 and HSE06 are single points on the r²SCAN+rVV10 structures and lattice, and of those only rev-vdW-DF2 has dispersion. The cell keeps the untreated lattice, so a modified layer can be strained. Energies have no zero-point, thermal or spin–orbit terms, and none is a barrier. These values haven't been checked against measurements."], "members": [{"member": "F", "note": "Back bonds broken in the cell: 2 (2 of them to the starting surface's bridging OH, NHₓ or F). Added atoms that lie beneath a neighbour, other than H on N, O or a halogen: 0. Still whole: 0 of the 6 HF. Formed, and still on the surface: 2 H₂O (2 bonded to an atom of the surface).", "r²SCAN+rVV10": -1.62, "RPBE": -0.8, "rev-vdW-DF2": -1.37, "HSE06": -1.27}, {"member": "Cl", "note": "Back bonds broken in the cell: 2 (2 of them to the starting surface's bridging OH, NHₓ or F). Added atoms that lie beneath a neighbour, other than H on N, O or a halogen: 0. Still whole: 0 of the 6 HCl. A structure with no broken back bond, and no added atom beneath a neighbour, is within 0.01 eV for each added atom, which is too near to rank. Formed, and still on the surface: 2 H₂O (2 bonded to an atom of the surface).", "r²SCAN+rVV10": -1.21, "RPBE": -0.4, "rev-vdW-DF2": -1.01, "HSE06": -0.89}], "agreement": {"margin": 0.03, "all methods": {"on_each_member's_sign": {"agree": 2, "disagree": 0}, "on_each_pair's_order": {"agree": 1, "disagree": 0}}, "RPBE against r²SCAN+rVV10": {"on_each_member's_sign": {"agree": 2, "disagree": 0}, "on_each_pair's_order": {"agree": 1, "disagree": 0}, "mean_difference": 0.815, "mean_absolute_difference_as_percent_of_the_mean_size": 57.6, "mean_absolute_difference_in_changes_between_members_as_percent_of_their_mean_size": 2.4}, "rev-vdW-DF2 against r²SCAN+rVV10": {"on_each_member's_sign": {"agree": 2, "disagree": 0}, "on_each_pair's_order": {"agree": 1, "disagree": 0}, "mean_difference": 0.225, "mean_absolute_difference_as_percent_of_the_mean_size": 15.9, "mean_absolute_difference_in_changes_between_members_as_percent_of_their_mean_size": 12.2}, "HSE06 against r²SCAN+rVV10": {"on_each_member's_sign": {"agree": 2, "disagree": 0}, "on_each_pair's_order": {"agree": 1, "disagree": 0}, "mean_difference": 0.335, "mean_absolute_difference_as_percent_of_the_mean_size": 23.7, "mean_absolute_difference_in_changes_between_members_as_percent_of_their_mean_size": 7.3}}}, {"quantity": "the rise of the vacuum level over the slab's inside, in eV", "methods_and_checks": ["r²SCAN+rVV10, on the lowest structures that a search on learned potentials and DFT's relaxations found. A mean or a change counts from the starting surface. RPBE, rev-vdW-DF2 and HSE06 are single points on the r²SCAN+rVV10 structures and lattice, and of those only rev-vdW-DF2 has dispersion. The cell keeps the untreated lattice, so a modified layer can be strained. Energies have no zero-point, thermal or spin–orbit terms, and none is a barrier. These values haven't been checked against measurements. A rebuilt layer's shift of levels depends on the structure that its search ended in, which all the methods share. In 76 such layers a second search moved it by a mean 22% (0.24 eV) in r²SCAN+rVV10, and by up to 2 eV, with a change of sign. It moved 78 plain overlayers' shifts by a mean 4%, and seven of those by 0.05 to 0.5 eV."], "members": [{"member": "F", "r²SCAN+rVV10": -0.28, "RPBE": -0.24, "rev-vdW-DF2": -0.29, "HSE06": -0.27}, {"member": "Cl", "r²SCAN+rVV10": 1.8, "RPBE": 1.81, "rev-vdW-DF2": 1.69, "HSE06": 1.84}], "agreement": {"margin": 0.03, "all methods": {"on_each_member's_sign": {"agree": 2, "disagree": 0}, "on_each_pair's_order": {"agree": 1, "disagree": 0}}, "RPBE against r²SCAN+rVV10": {"on_each_member's_sign": {"agree": 2, "disagree": 0}, "on_each_pair's_order": {"agree": 1, "disagree": 0}, "mean_difference": 0.025, "mean_absolute_difference_as_percent_of_the_mean_size": 2.4, "mean_absolute_difference_in_changes_between_members_as_percent_of_their_mean_size": 1.4}, "rev-vdW-DF2 against r²SCAN+rVV10": {"on_each_member's_sign": {"agree": 2, "disagree": 0}, "on_each_pair's_order": {"agree": 1, "disagree": 0}, "mean_difference": -0.06, "mean_absolute_difference_as_percent_of_the_mean_size": 5.8, "mean_absolute_difference_in_changes_between_members_as_percent_of_their_mean_size": 4.8}, "HSE06 against r²SCAN+rVV10": {"on_each_member's_sign": {"agree": 2, "disagree": 0}, "on_each_pair's_order": {"agree": 1, "disagree": 0}, "mean_difference": 0.025, "mean_absolute_difference_as_percent_of_the_mean_size": 2.4, "mean_absolute_difference_in_changes_between_members_as_percent_of_their_mean_size": 1.4}}}, {"quantity": "the energy to take off HfX₄(g), in eV", "methods_and_checks": ["r²SCAN+rVV10. Each value is one local removal from the lowest structure that a search found, with ligands from within 5 Å. What stays behind was only relaxed, so a value is an upper bound, and can jump by several eV between members with the atom that was within reach and how well its hole heals. All the methods share those structures, so their agreement doesn't make such a jump a trend in etching. None has been checked against a measurement. RPBE, rev-vdW-DF2 and HSE06 are single points on the r²SCAN+rVV10 structures and lattice, and of those only rev-vdW-DF2 has dispersion. The cell keeps the untreated lattice, so a modified layer can be strained. Energies have no zero-point, thermal or spin–orbit terms, and none is a barrier."], "members": [{"member": "F", "note": "Bonds cut: 6 Hf–F and 7 Hf–O. It had none of its 4 ligands, and took 4 from other atoms.", "r²SCAN+rVV10": 7.56, "RPBE": 2.92, "rev-vdW-DF2": 6.13, "HSE06": 5.76}, {"member": "Cl", "note": "Bonds cut: 3 Hf–Cl and 6 Hf–O. It had 1 of its 4 ligands, and took 3 from other atoms.", "r²SCAN+rVV10": 3.89, "RPBE": 0.03, "rev-vdW-DF2": 3.06, "HSE06": 2.16}], "agreement": {"margin": 0.03, "all methods": {"on_each_member's_sign": {"agree": 1, "disagree": 0, "too_close_to_tell": 1}, "on_each_pair's_order": {"agree": 1, "disagree": 0}}, "RPBE against r²SCAN+rVV10": {"on_each_member's_sign": {"agree": 1, "disagree": 0, "too_close_to_tell": 1}, "on_each_pair's_order": {"agree": 1, "disagree": 0}, "mean_difference": -4.25, "mean_absolute_difference_as_percent_of_the_mean_size": 74.2, "mean_absolute_difference_in_changes_between_members_as_percent_of_their_mean_size": 21.3}, "rev-vdW-DF2 against r²SCAN+rVV10": {"on_each_member's_sign": {"agree": 2, "disagree": 0}, "on_each_pair's_order": {"agree": 1, "disagree": 0}, "mean_difference": -1.13, "mean_absolute_difference_as_percent_of_the_mean_size": 19.7, "mean_absolute_difference_in_changes_between_members_as_percent_of_their_mean_size": 16.3}, "HSE06 against r²SCAN+rVV10": {"on_each_member's_sign": {"agree": 2, "disagree": 0}, "on_each_pair's_order": {"agree": 1, "disagree": 0}, "mean_difference": -1.76, "mean_absolute_difference_as_percent_of_the_mean_size": 30.8, "mean_absolute_difference_in_changes_between_members_as_percent_of_their_mean_size": 1.9}}}, {"quantity": "the energy to take off H₂O(g), in eV", "methods_and_checks": ["r²SCAN+rVV10. Each value is one local removal from the lowest structure that a search found, with ligands from within 5 Å. What stays behind was only relaxed, so a value is an upper bound, and can jump by several eV between members with the atom that was within reach and how well its hole heals. All the methods share those structures, so their agreement doesn't make such a jump a trend in etching. None has been checked against a measurement. RPBE, rev-vdW-DF2 and HSE06 are single points on the r²SCAN+rVV10 structures and lattice, and of those only rev-vdW-DF2 has dispersion. The cell keeps the untreated lattice, so a modified layer can be strained. Energies have no zero-point, thermal or spin–orbit terms, and none is a barrier."], "members": [{"member": "F", "note": "Bonds cut: 1 Hf–O. It had 2 of its 2 ligands already.", "r²SCAN+rVV10": 1.12, "RPBE": 0.08, "rev-vdW-DF2": 0.91, "HSE06": 0.64}, {"member": "Cl", "note": "Bonds cut: 2 Hf–O and 1 O–H. It had 1 of its 2 ligands, and took 1 from other atoms.", "r²SCAN+rVV10": 1.17, "RPBE": 0.48, "rev-vdW-DF2": 1.01, "HSE06": 0.89}], "agreement": {"margin": 0.03, "all methods": {"on_each_member's_sign": {"agree": 2, "disagree": 0}, "on_each_pair's_order": {"agree": 1, "disagree": 0}}, "RPBE against r²SCAN+rVV10": {"on_each_member's_sign": {"agree": 2, "disagree": 0}, "on_each_pair's_order": {"agree": 1, "disagree": 0}, "mean_difference": -0.865, "mean_absolute_difference_as_percent_of_the_mean_size": 75.5, "mean_absolute_difference_in_changes_between_members_as_percent_of_their_mean_size": 700.0}, "rev-vdW-DF2 against r²SCAN+rVV10": {"on_each_member's_sign": {"agree": 2, "disagree": 0}, "on_each_pair's_order": {"agree": 1, "disagree": 0}, "mean_difference": -0.185, "mean_absolute_difference_as_percent_of_the_mean_size": 16.2, "mean_absolute_difference_in_changes_between_members_as_percent_of_their_mean_size": 100.0}, "HSE06 against r²SCAN+rVV10": {"on_each_member's_sign": {"agree": 2, "disagree": 0}, "on_each_pair's_order": {"agree": 1, "disagree": 0}, "mean_difference": -0.38, "mean_absolute_difference_as_percent_of_the_mean_size": 33.2, "mean_absolute_difference_in_changes_between_members_as_percent_of_their_mean_size": 400.0}}}]}